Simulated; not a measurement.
{"material": "I222 Ag₂BaSnSe₄(001) on P2₁/c La₂SiO₅(100)", "family": "junctions of semiconductors and insulators", "design": {"substrate": "La2SiO5", "film": "Ag2BaSnSe4", "fit": 1}, "method": "One abrupt interface between two stoichiometric slabs in vacuum, at 0 K, with the film strained to the substrate. Indices are on the axes of each space group's standard setting. Each crystal was relaxed beforehand in r²SCAN+rVV10 in VASP. The learned potential PET-MAD ranked its faces and endings, and with D3 chose the arrangement, and but for magnetic metals and some other magnets set the film's thinning and inner displacements and each slab's far face, which DFT holds as they are. r²SCAN+rVV10 in our DFT code (PAW, 480 eV, dipole correction) relaxed up to 6 Å on each side of the interface, and the same atoms of each slab alone, for up to three pairs of endings. The values are those of the pair with the highest work of separation less the cost of its two cuts, which is the potential's less what the bare slabs gain in DFT. Band edges are those of the unstrained bulk crystals in HSE06, plus any spin–orbit shift from r²SCAN in VASP, lined up by the atoms' potentials in each slab's middle, and followed to the interface along any field there.", "check_against_measurements": {"summary": "The valence offsets were compared with published measurements on 103 pairs, whatever face was measured, and the conduction offsets on 40, many of them derived from measured gaps. They were 0.91 and 0.93 eV off (root mean square). Half of the valence offsets were within 0.38 eV, but 19 missed by over 1 eV, and the worst by 3.9 eV. Sorted afterwards, those with a face that is said to be made neutral by a partly filled plane, or with a warning of a field, did no better than predicting no change, and those with a gap of over 6 eV were about 1.2 eV off. The work and the dipole are unchecked. About a fifth of the library was added after this comparison: most of its magnets, ordered alloys and semimetals, every crystal of over 24 atoms, and those with Pr, Nd or a noble gas.", "properties": {"valence offset": {"bar": "missed, with a mean error in a change of 0.92 eV, against a bar of 0.35 and 1.76 for predicting no change", "least_change_taken_as_resolved": "0.95 eV"}, "conduction offset": {"bar": "missed, with a mean error in a change of 0.70 eV, against a bar of 0.35 and 1.42 for predicting no change", "least_change_taken_as_resolved": "0.95 eV"}}}, "warnings": ["Only those faces of La₂SiO₅ that have small cells were tried, so it may have one of lower energy.", "Nothing tests how far the two crystals would react in time, or whether this interface could be grown. Other faces, endings or oxygen contents can give very different values."], "caution": "Some of these results are doubtful; see the notes after them.", "substrate": {"formula": "La2SiO5", "space_group": "P2_1/c", "lattice_lengths_A": [9.279, 7.502, 7.012], "face": "(100)", "cells_in_the_ending": 1, "outer_planes_before_relaxing": "La₂O₂, O₂ at 0.4 Å, Si₂O₂ at 1.0 Å, O₄ at 2.6 Å", "on_the_relaxed_bare_face": "each element's outermost atom lies at a depth of 0.0 Å for O, 0.1 Å for La and 0.6 Å for Si", "hse06_gap_eV": 6.24, "r2scan_rvv10_gap_without_spin_orbit_coupling_eV": 5.07, "spin_orbit_coupling_included": true, "bare_ionisation_energy_eV": 6.04, "bare_electron_affinity_eV": -0.2}, "film": {"formula": "Ag2BaSnSe4", "space_group": "I222", "lattice_lengths_A": [7.139, 7.479, 8.349], "face": "(001)", "cells_in_the_ending": 1, "outer_planes_before_relaxing": "AgSe₂, BaSn at 1.5 Å, AgSe₂ at 3.0 Å", "on_the_relaxed_bare_face": "each element's outermost atom lies at a depth of 0.0 Å for Se, 0.2 Å for Ag, 1.3 Å for Sn and 1.6 Å for Ba", "note": "The lattice lengths are the unstrained crystal's, and the bare levels the strained film's.", "hse06_gap_eV": 0.87, "r2scan_rvv10_gap_without_spin_orbit_coupling_eV": 0.39, "spin_orbit_coupling_included": true, "bare_ionisation_energy_eV": 4.9, "bare_electron_affinity_eV": 4.03}, "fit": "1 cell of Ag₂BaSnSe₄(001) on 1 of La₂SiO₅(100), with [100] along [001], in 52.6 Å² and 144 atoms; the film is strained by +0.3% and −1.8% in the plane and +1.0% along its normal", "values": {"valence_offset_eV": 2.38, "conduction_offset_eV": -2.99, "work_of_separation_J_per_m2": 0.62, "shortest_distance_across_A": 2.53, "interface_dipole_eV": 1.23, "alignment": "straddling (type I), with the lower conduction edge in Ag₂BaSnSe₄ and the higher valence edge in Ag₂BaSnSe₄"}, "standard_errors": {}, "definitions": {"valence_offset_eV": "The film's valence edge less the substrate's.", "conduction_offset_eV": "The film's conduction edge less the substrate's.", "work_of_separation_J_per_m2": "The energy to part the interface into two relaxed slabs, with the film still strained.", "shortest_distance_across_A": "The shortest distance between an atom of the substrate and one of the film.", "interface_dipole_eV": "How far joining raises the film's levels against the substrate's, from where a common vacuum level puts them."}, "search": ["the learned potential PET-MAD, with D3's dispersion, relaxed 32 placings, and has a work of separation of 0.60 J/m² for this one", "La₂SiO₅ ends, before relaxing and in one cell of its face, in La₂O₂, O₂ at 0.4 Å, Si₂O₂ at 1.0 Å, O₄ at 2.6 Å", "Ag₂BaSnSe₄ ends, before relaxing and in one cell of its face, in AgSe₂, BaSn at 1.5 Å, AgSe₂ at 3.0 Å", "Ag₂BaSnSe₄ is chiral, and the search may have laid it in either hand"], "other_endings": [], "bonding": "shortest distance across 2.53 Å (Ba–O, the film's atom first); contacts within 1.17 times their covalent radii and 0.7 Å of both atoms' shortest: Ba–O 1.9 per nm² at 2.53 Å, Se–La 5.7 per nm² at 3.19–3.50 Å, Ag–La 1.9 per nm² at 3.58 Å", "structure": {"cell_A": [[7.012, 0.0, 0.0], [0.0, 7.502, 0.0], [0.0, 0.0, 64.0]], "symbols": "O O La La O O Si Si O O O O O O La La La La O O O O O O Si Si O O La La O O O O La La O O Si Si O O O O O O La La La La O O O O O O Si Si O O La La O O O O La La O O Si Si O O O O O O La La La La O O O O O O Si Si O O La La O O Ag Se Se Ba Sn Se Se Ag Ag Se Se Ba Sn Se Se Ag Ag Se Se Ba Sn Se Se Ag Ag Se Se Ba Sn Se Se Ag Ag Se Se Ba Sn Se Se Ag Ag Se Se Ba Sn Se Se Ag", "substrate_atoms": 96, "positions_from_the_learned_potential_A": [[3.19, 2.06, 6.85], [6.69, 1.68, 6.86], [3.08, 4.42, 6.83], [6.58, 6.83, 6.83], [5.38, 4.18, 6.81], [1.88, 7.06, 6.81], [3.0, 0.57, 7.44], [6.5, 3.17, 7.44], [0.81, 4.18, 7.48], [4.32, 7.07, 7.48], [2.75, 0.82, 9.08], [6.26, 2.93, 9.09], [3.13, 4.63, 9.08], [6.64, 6.61, 9.08], [0.79, 4.69, 9.96], [4.3, 6.56, 9.96], [4.02, 2.74, 10.21], [0.52, 1.01, 10.21], [1.76, 2.82, 11.09], [5.26, 0.93, 11.09], [2.02, 6.49, 11.16], [5.53, 4.76, 11.16], [4.12, 3.22, 12.67], [0.61, 0.53, 12.67], [1.83, 6.92, 12.72], [5.33, 4.34, 12.72], [6.6, 3.47, 13.3], [3.09, 0.28, 13.3], [1.92, 2.6, 13.52], [5.43, 1.15, 13.52], [1.59, 5.65, 13.68], [5.09, 5.61, 13.68], [0.29, 1.86, 15.31], [3.79, 1.89, 15.31], [6.96, 4.91, 15.47], [3.46, 6.35, 15.47], [2.29, 4.03, 15.69], [5.79, 7.22, 15.69], [0.05, 0.58, 16.26], [3.55, 3.17, 16.26], [4.77, 4.28, 16.32], [1.26, 6.97, 16.32], [6.86, 0.99, 17.84], [3.36, 2.76, 17.84], [0.12, 4.7, 17.9], [3.62, 6.55, 17.9], [4.86, 4.69, 18.79], [1.36, 6.57, 18.79], [1.06, 2.82, 18.99], [4.57, 0.94, 18.99], [5.81, 2.8, 19.89], [2.3, 0.95, 19.89], [6.07, 6.51, 19.94], [2.57, 4.74, 19.94], [1.16, 3.22, 21.47], [4.66, 0.53, 21.47], [5.88, 6.92, 21.52], [2.37, 4.34, 21.52], [3.64, 3.47, 22.1], [0.13, 0.28, 22.1], [5.97, 2.6, 22.31], [2.47, 1.15, 22.31], [5.64, 5.65, 22.47], [2.13, 5.61, 22.47], [4.34, 1.86, 24.1], [0.83, 1.89, 24.1], [4.0, 4.91, 24.26], [0.5, 6.35, 24.26], [6.34, 4.03, 24.48], [2.83, 7.22, 24.48], [4.1, 0.58, 25.06], [0.59, 3.17, 25.06], [1.8, 4.28, 25.11], [5.31, 6.97, 25.11], [3.92, 1.02, 26.61], [0.38, 2.76, 26.63], [4.18, 4.66, 26.67], [0.64, 6.5, 26.66], [1.89, 4.71, 27.63], [5.39, 6.5, 27.57], [5.13, 2.81, 27.82], [1.61, 0.9, 27.74], [2.8, 2.77, 28.64], [6.31, 0.9, 28.64], [3.14, 6.6, 28.54], [6.68, 4.71, 28.91], [5.12, 3.21, 30.25], [1.59, 0.31, 30.15], [2.9, 6.78, 30.19], [6.43, 4.22, 30.48], [0.5, 3.1, 31.02], [4.12, 0.19, 30.76], [2.84, 2.88, 30.93], [6.36, 0.78, 30.94], [2.66, 5.26, 30.68], [6.29, 5.47, 31.5], [3.22, 5.04, 57.06], [1.24, 3.53, 57.19], [5.19, 6.57, 57.19], [3.2, 1.29, 55.56], [6.72, 5.04, 55.85], [1.1, 6.53, 54.29], [5.32, 3.55, 54.3], [3.21, 5.05, 54.12], [6.72, 1.29, 53.02], [4.64, 7.28, 52.94], [1.78, 2.8, 52.94], [6.71, 5.04, 51.49], [3.21, 1.29, 51.49], [4.64, 2.79, 50.03], [1.78, 7.28, 50.04], [6.72, 1.29, 49.99], [3.21, 5.04, 48.77], [1.14, 3.53, 48.74], [5.28, 6.54, 48.74], [3.21, 1.29, 47.28], [6.71, 5.04, 47.28], [1.14, 6.54, 45.82], [5.28, 3.53, 45.82], [3.21, 5.04, 45.78], [6.71, 1.29, 44.56], [4.64, 7.29, 44.52], [1.78, 2.79, 44.52], [6.71, 5.04, 43.06], [3.21, 1.29, 43.06], [4.64, 2.79, 41.6], [1.78, 7.28, 41.61], [6.72, 1.29, 41.56], [3.21, 5.04, 40.34], [1.14, 3.53, 40.3], [5.28, 6.54, 40.31], [3.21, 1.29, 38.85], [6.71, 5.04, 38.85], [1.11, 6.54, 37.36], [5.28, 3.54, 37.39], [3.23, 5.07, 37.31], [6.7, 1.29, 37.29], [4.75, 7.24, 36.07], [1.67, 2.85, 36.12], [6.75, 5.12, 34.01], [3.2, 1.31, 34.82], [4.79, 2.67, 33.41], [1.68, 0.08, 33.24], [6.77, 1.33, 34.44]], "relaxed_positions_A": [[3.19, 2.06, 6.85], [6.69, 1.68, 6.86], [3.08, 4.42, 6.83], [6.58, 6.83, 6.83], [5.38, 4.18, 6.81], [1.88, 7.06, 6.81], [3.0, 0.57, 7.44], [6.5, 3.17, 7.44], [0.81, 4.18, 7.48], [4.32, 7.07, 7.48], [2.75, 0.82, 9.08], [6.26, 2.93, 9.09], [3.13, 4.63, 9.08], [6.64, 6.61, 9.08], [0.79, 4.69, 9.96], [4.3, 6.56, 9.96], [4.02, 2.74, 10.21], [0.52, 1.01, 10.21], [1.76, 2.82, 11.09], [5.26, 0.93, 11.09], [2.02, 6.49, 11.16], [5.53, 4.76, 11.16], [4.12, 3.22, 12.67], [0.61, 0.53, 12.67], [1.83, 6.92, 12.72], [5.33, 4.34, 12.72], [6.6, 3.47, 13.3], [3.09, 0.28, 13.3], [1.92, 2.6, 13.52], [5.43, 1.15, 13.52], [1.59, 5.65, 13.68], [5.09, 5.61, 13.68], [0.29, 1.86, 15.31], [3.79, 1.89, 15.31], [6.96, 4.91, 15.47], [3.46, 6.35, 15.47], [2.29, 4.03, 15.69], [5.79, 7.22, 15.69], [0.05, 0.58, 16.26], [3.55, 3.17, 16.26], [4.77, 4.28, 16.32], [1.26, 6.97, 16.32], [6.86, 0.99, 17.84], [3.36, 2.76, 17.84], [0.12, 4.7, 17.9], [3.62, 6.55, 17.9], [4.86, 4.69, 18.79], [1.36, 6.57, 18.79], [1.06, 2.82, 18.99], [4.57, 0.94, 18.99], [5.81, 2.8, 19.89], [2.3, 0.95, 19.89], [6.07, 6.51, 19.94], [2.57, 4.74, 19.94], [1.16, 3.22, 21.47], [4.66, 0.53, 21.47], [5.88, 6.92, 21.52], [2.37, 4.34, 21.52], [3.64, 3.47, 22.1], [0.13, 0.28, 22.1], [5.97, 2.6, 22.31], [2.47, 1.15, 22.31], [5.64, 5.65, 22.47], [2.13, 5.61, 22.47], [4.34, 1.86, 24.1], [0.83, 1.89, 24.1], [4.0, 4.91, 24.26], [0.5, 6.35, 24.26], [6.34, 4.03, 24.48], [2.83, 7.22, 24.48], [4.1, 0.58, 25.06], [0.59, 3.17, 25.06], [1.8, 4.28, 25.11], [5.31, 6.97, 25.11], [3.93, 1.01, 26.63], [0.37, 2.77, 26.64], [4.18, 4.66, 26.7], [0.63, 6.52, 26.68], [1.89, 4.71, 27.62], [5.39, 6.52, 27.56], [5.14, 2.82, 27.84], [1.62, 0.9, 27.75], [2.8, 2.78, 28.66], [6.32, 0.9, 28.67], [3.13, 6.6, 28.57], [6.7, 4.71, 28.94], [5.14, 3.21, 30.29], [1.6, 0.34, 30.18], [2.89, 6.79, 30.21], [6.43, 4.24, 30.52], [0.5, 3.16, 31.17], [4.11, 0.22, 30.78], [2.84, 2.87, 30.93], [6.35, 0.77, 30.95], [2.65, 5.28, 30.75], [6.27, 5.53, 31.5], [3.23, 5.03, 57.11], [1.26, 3.52, 57.25], [5.2, 6.55, 57.24], [3.22, 1.28, 55.61], [6.73, 5.03, 55.91], [1.12, 6.51, 54.34], [5.34, 3.53, 54.35], [3.23, 5.03, 54.17], [6.73, 1.28, 53.07], [4.66, 7.27, 52.99], [1.8, 2.78, 52.99], [6.73, 5.02, 51.55], [3.22, 1.27, 51.55], [4.66, 2.77, 50.09], [1.79, 7.27, 50.09], [6.73, 1.27, 50.05], [3.22, 5.02, 48.83], [1.15, 3.52, 48.79], [5.3, 6.52, 48.79], [3.22, 1.27, 47.33], [6.73, 5.02, 47.33], [1.15, 6.52, 45.87], [5.3, 3.52, 45.87], [3.23, 5.02, 45.83], [6.73, 1.27, 44.61], [4.66, 7.27, 44.57], [1.79, 2.77, 44.58], [6.73, 5.02, 43.12], [3.22, 1.27, 43.11], [4.66, 2.77, 41.66], [1.79, 7.27, 41.66], [6.73, 1.27, 41.62], [3.22, 5.02, 40.4], [1.15, 3.52, 40.36], [5.3, 6.52, 40.36], [3.22, 1.27, 38.9], [6.73, 5.02, 38.9], [1.13, 6.53, 37.45], [5.3, 3.51, 37.47], [3.22, 5.03, 37.33], [6.71, 1.27, 37.28], [4.76, 7.19, 36.11], [1.69, 2.83, 36.17], [6.84, 5.02, 33.92], [3.2, 1.25, 34.86], [4.77, 2.63, 33.46], [1.68, 0.06, 33.29], [6.74, 1.25, 34.48]], "largest_force_eV_per_A": 0.052}, "notes_on_the_results": {"warnings": ["The joined cell has rearranged, moving an atom of Ag in Ag₂BaSnSe₄ by 1.3 Å, and another search could end elsewhere."]}, "run_times": ["structure search with the learned potential PET-MAD and D3 (144 atoms): 335 s on 16 vCPUs (Intel Xeon).", "r²SCAN+rVV10 potentials and edges of a bulk crystal in our DFT code, 2 runs (8 to 32 atoms): 8 to 19 s each on 16 vCPUs (AMD EPYC, Intel Xeon).", "HSE06 band edges of a bulk crystal in our DFT code (32 atoms): 12 s on 60 vCPUs (AMD EPYC).", "HSE06 band edges of a bulk crystal in our DFT code (8 atoms): 16 s on 16 vCPUs (AMD EPYC).", "r²SCAN+rVV10 relaxation of a slab in our DFT code, 3 runs (48 to 144 atoms): 45 to 310 s each on 16 vCPUs (AMD EPYC, Intel Xeon).", "r²SCAN+rVV10 single point of a slab in our DFT code, 3 runs (48 to 144 atoms): 82 to 478 s each on 16 vCPUs (AMD EPYC, Intel Xeon)."]}